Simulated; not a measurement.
{"reaction": "MoF5 + BH3 → MoHF4 + BH2F", "what": "Exchange of ligands in the gas: F on Mo changes places with H on the B of BH3.", "about": "One reaction of two uncharged molecules in the gas. The first is a precursor for atomic layer or chemical vapour deposition, a fragment of one or the product of its earlier exchanges, and the other a co-reactant, etchant, by-product or radical that it may meet. Such reactions run where doses overlap, and are only analogues of those on a surface. The reaction was listed by rule, so the same pair may react faster in another way, and its molecules may never have been made. Each is taken as a monomer, though some, such as BH3 and many of Al's, dimerise. Formulas show which atoms are joined, and no multiple bonds.", "method": {"program": "PySCF 2.15.1, in Gaussian basis sets with density fitting. Elements beyond Kr have scalar-relativistic core potentials, and lighter ones no relativity.", "search": "The learned potential OrbMol-v2 searched each molecule's shapes, conformers and spins. It sought the path from random guesses with the bonds half made, and by drawing the free molecules together, and followed each saddle down on both sides. Isomers of one complex are taken to interconvert freely.", "structures": "The lowest few forms of each molecule and the lowest path's saddles were relaxed in ωB97X-D3(BJ), in def2-TZVP with def2-SVP on C and H. So were that path's intermediates, and the reactants' complex and the deepest one where the potential binds them by over 34 kJ/mol, in one whole spin. That functional also gave the harmonic vibrations (by finite differences), the dipoles, the Mayer bond orders and the Hirshfeld charges, whose free atoms are spherical, spin-restricted Hartree–Fock ones. A structure that is marked as repeated is ωB97X-V's instead, as are its vibrations.", "energies": "Single points on those structures in def2-TZVPD, with no counterpoise correction. ωB97M-V is the main method, and each molecule has the spin that is lowest in it. Open shells are unrestricted, and so is a singlet saddle, pair's complex or molecule with a partly filled d shell, where ωB97X-D3(BJ) finds that lower. Those states were tested for stability only in that functional, from which the others start. The d⁰ molecules of Cr, Ru and Os were tested too, unless a doubt says otherwise, but are taken as open shells only where all four functionals prefer that by 8 kJ/mol or more, since exact exchange favours it. Other singlet molecules are restricted and untested. r²SCAN has no exact exchange, and usually puts barriers too low. Spin–orbit coupling is left out, but for the levels of free O, OH and halogen atoms, which are from separate first-order PBE0 runs in our DFT code.", "CCSD(T)": "On restricted Hartree–Fock orbitals with a frozen core, in def2-TZVPP, plus MP2's change on going to def2-QZVPP. It isn't extrapolated to a complete basis. Transition metals' outer s and p shells, and the d shells of Ga to Br and In to I, are correlated in these valence bases with no counterpoise correction, which overbinds their saddles and complexes (by up to 26 kJ/mol, or 39%, in a few tests in MP2).", "thermal_terms": "Ideal gases at 1 bar, of rigid rotors with unscaled harmonic vibrations, each in one conformer. The entropy of modes under about 100 cm⁻¹ is damped by Grimme's formula. All the methods share these terms.", "rates": "Transition-state theory from the free reactants over each saddle, with Eckart's tunnelling. That is in series with their meeting, as hard spheres 5 Å across, and with the products' parting, by detailed balance with such a meeting (or for a single product, with its falling apart at kT/h). They're forward rates, in the limit of high pressure, with any complex in a steady state. An error of 10 kJ/mol changes one eightfold at 300 °C. The shared entropies' error can be tenfold too, and isn't in the spread."}, "known_errors": ["Against measurements on small molecules, ωB97M-V missed three of our five marks. Its reaction enthalpies are off by 7 kJ/mol on average (8%) in 27 cases with no transition metal, which passed, and by 20 (24%) in 14 with one, which missed. Its 16 rates of abstraction are off threefold on average, which passed. Its 12 other rates are off twentyfold, and their changes between like cases by 106%, which missed. The worst are its only two of transition metals: Ti(NMe2)4 with NH3 is ten million times too slow, for no known reason, and Fe(CO)4 with H2, which changes spin, 20,000 times too fast. Its 20 activation energies are off by 7 kJ/mol (42%), which missed. In that order CCSD(T), which lacks that Ti case, is off by 6%, 16%, elevenfold, eightfold and 21%. Four more cases have no calculated rate. Nearly all the rates are of silanes and germanes, and none is of Mo, W, Ru, Rh or Ir, nor of an exchange between centres, a silylation, an addition to an oxo or a transfer of O.", "In 47 random cases with a rate, most of them small, a separate search from other random starts gave one over ten times higher in 1 (2%), by 300,000 times, and over ten times lower in 2.", "DFT refines only the potential's lowest saddle for a stage, unless that fails. "], "molecules": {"MoF5": {"spin": "doublet", "reacting_bonds": ["Mo–F 1.81 Å, order 0.96"], "charges_e": ["Mo +1.08"], "dipole_D": 0.73, "symmetry_number": 2}, "BH3": {"spin": "singlet", "reacting_bonds": ["B–H 1.20 Å, order 0.98"], "charges_e": ["B +0.18"], "dipole_D": 0.0, "symmetry_number": 6}, "MoHF4": {"spin": "doublet", "reacting_bonds": ["Mo–H 1.65 Å, order 0.97"], "charges_e": ["Mo +0.96"], "dipole_D": 0.42, "symmetry_number": 2}, "BH2F": {"spin": "singlet", "reacting_bonds": ["B–F 1.32 Å, order 1.21"], "charges_e": ["B +0.26"], "dipole_D": 0.79, "symmetry_number": 2}}, "reaction_enthalpy_at_298_K_kJ_mol": {"ωB97M-V": -64.2, "PW6B95-D3(BJ)": -64.5, "PBE0-D3(BJ)": -60.9, "r²SCAN-D4": -47.8, "CCSD(T)": -64.9, "range": "17.1 kJ/mol, 28% of their mean size", "signs": "agree"}, "of_which_zero_point_kJ_mol": 4.8, "reaction_entropy_at_298_K_J_mol_K": 11.0, "ωB97M-V_reaction_free_energy_at_1_bar_kJ_mol": {"100 °C": -68.6, "200 °C": -70.0, "300 °C": -71.3, "400 °C": -72.7}, "paths": [{"whole_spin": "doublet", "tries": 192, "path": "The lowest found. A lower one may exist.", "stages": [{"no_barrier": "On the potential the free reactants can fall together into an intermediate with both the old and the new bonds with no barrier. ωB97X-D3(BJ) single points at 17 places on that approach, from +5 to -85 kJ/mol over those molecules in their lowest spins, show none over 4 kJ/mol, though one between two of them wouldn't show, and that functional and basis tend to bind more than ωB97M-V does."}, {"saddle_between": "an intermediate with both the old and the new bonds and the products' complex, by descents in DFT", "imaginary_mode_cm-1": "82i", "enthalpy_over_the_free_reactants_at_298_K_kJ_mol": {"ωB97M-V": -59.3, "PW6B95-D3(BJ)": -60.4, "PBE0-D3(BJ)": -56.2, "r²SCAN-D4": -49.3, "CCSD(T)": -58.8, "range": "11.1 kJ/mol, 20% of their mean size", "signs": "agree"}, "of_which_zero_point_kJ_mol": 8.7, "entropy_at_298_K_J_mol_K": -124.6, "parting": ["Mo–F 2.66 Å, order 0.12", "B–H 2.20 Å, order 0.04"], "forming": ["Mo–H 1.67 Å, order 0.92", "B–F 1.35 Å, order 1.02"], "charge_on_the_first_reactants_atoms_e": -0.09, "spin_on_them": 1.0, "structure_Å": "Mo 0.00 0.00 0.00; F 0.08 1.89 -1.86; F -1.86 0.10 0.16; F 1.87 0.09 0.06; F 0.03 -0.96 1.52; F -0.05 -0.67 -1.67; B 0.30 3.03 -1.17; H 1.44 3.29 -0.92; H 0.01 1.60 0.48; H -0.65 3.70 -0.90"}], "lowest_complexes_found": [{"what": "the products' complex", "enthalpy_over_the_free_reactants_at_298_K_kJ_mol": {"ωB97M-V": -95.0, "PW6B95-D3(BJ)": -92.2, "PBE0-D3(BJ)": -85.3, "r²SCAN-D4": -82.2, "range": "12.8 kJ/mol, 14% of their mean size", "signs": "agree"}, "entropy_at_298_K_J_mol_K": -146.3, "parting": ["Mo–F 2.20 Å, order 0.28", "B–H 4.11 Å, order 0.00"], "forming": ["Mo–H 1.66 Å, order 0.96", "B–F 1.50 Å, order 0.68"], "other_bonds_between_the_two": ["F–B 1.57 Å, order 0.60"], "charge_on_the_first_reactants_atoms_e": 0.12, "spin_on_them": 0.98}]}], "rates": {"°C": [100, 200, 300, 400], "log10_rate_constant_cm3_per_molecule_and_s": {"ωB97M-V": [-9.2, -9.2, -9.1, -9.1], "PW6B95-D3(BJ)": [-9.2, -9.2, -9.1, -9.1], "PBE0-D3(BJ)": [-9.2, -9.2, -9.1, -9.2], "r²SCAN-D4": [-9.2, -9.2, -9.2, -9.3], "CCSD(T)": [-9.2, -9.2, -9.1, -9.1], "range": [0.0, 0.0, 0.1, 0.2]}, "ωB97M-V_log10_chance_per_collision": [0.0, 0.0, 0.0, 0.0], "ωB97M-V_limited_at_300_°C_by": "the reactants' meeting, so this is only a ceiling, and the need to line up can make the real rate far lower", "ωB97M-V_tunnelling_factor_at_the_highest_saddle": [1.0, 1.0, 1.0, 1.0]}, "doubts": ["Some of these results are doubtful; see the notes after them."], "notes_on_the_results": {"doubts": ["Its highest saddle lies below the free reactants in electronic energy, where transition-state theory overstates the rate."]}, "run_times": ["search over shapes, conformers and spins, with the learned potential OrbMol-v2, 4 runs (4 to 6 atoms): 12 to 21 s each on 4 vCPUs (AMD EPYC, Intel Xeon).", "ωB97X-D3(BJ) relaxations and vibrations, and single points in four functionals, in PySCF, 2 runs (6 atoms): 750 to 1,001 s each on 16 vCPUs (AMD EPYC, Intel Xeon).", "ωB97X-D3(BJ) relaxations and vibrations, and single points in four functionals, in PySCF, 2 runs (4 atoms): 14 to 30 s each on 4 vCPUs (AMD EPYC).", "search for a reaction's path, with the learned potential OrbMol-v2, 2 runs (10 atoms): 218 to 390 s each on 16 vCPUs (AMD EPYC).", "ωB97X-D3(BJ) single points along a path, in PySCF (10 atoms): 1,275 s on 8 vCPUs (AMD EPYC).", "ωB97X-D3(BJ) saddle search and vibrations, and single points in four functionals, in PySCF (10 atoms): 2,941 s on 8 vCPUs (AMD EPYC).", "ωB97X-D3(BJ) relaxation of a complex, its vibrations, and single points in four functionals, in PySCF, 3 runs (10 atoms): 742 to 1,329 s each on 8 vCPUs (AMD EPYC).", "ωB97X-V relaxation of a complex, its vibrations, and single points in four functionals, in PySCF, 2 runs (10 atoms): 812 to 990 s each on 32 vCPUs (AMD EPYC).", "CCSD(T) in a triple-zeta basis, and MP2 in that and a quadruple-zeta one, in PySCF (10 atoms): 11,006 s on 32 vCPUs (AMD EPYC).", "CCSD(T) in a triple-zeta basis, and MP2 in that and a quadruple-zeta one, in PySCF, 2 runs (6 atoms): 1,092 to 2,412 s each on 16 vCPUs (AMD EPYC).", "CCSD(T) in a triple-zeta basis, and MP2 in that and a quadruple-zeta one, in PySCF, 2 runs (4 atoms): 5 to 11 s each on 4 vCPUs (AMD EPYC)."]}